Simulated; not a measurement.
{"series": "Adsorption of the compounds MMe3 on a free monolayer of MoS₂, beyond DFT", "what_changes": "the central atom M", "about": "These values are gathered from the members' own records, and the series may have further members that aren't given here. A pair of members is compared in the methods that have both. The methods disagree on it if two put it in opposite orders, each by more than any stated margin, and it's otherwise too close to tell if one is within that margin. Signs are counted likewise. A percentage is null where the mean size is within the margin. Agreement between methods doesn't show that they're right.", "quantities": [{"quantity": "adsorption energy, in eV", "methods_and_checks": ["Plane-wave PAW DFT, with one adsorbate in a periodic slab's cell. A learned potential proposed the poses, r²SCAN+rVV10 relaxed the best, and the other functionals took its lowest structure, which they relaxed again on metals and left as it was elsewhere, so another form may be lower in them. Each value is for the lowest structure found in which the adsorbate stays whole, counted from the clean slab and the free adsorbate, and is negative for binding. A member that reacted in every start, or in effect in its lowest structure, is missing. Reactions weren't searched for and no barrier was calculated, so a member with no remark on a lower product may be only metastable too. Members can also differ in their cell, as each one's coverage shows, and unlike surfaces in their slab's thickness and in how fully they're ended. The methods beyond DFT are single points on r²SCAN+rVV10's structures. The RPA takes the whole slab and PBEsol's orbitals, and rSE adds renormalised single excitations. A CCSD(T)-corrected value is RPA+rSE's on the slab, or failing that r²SCAN+rVV10's, plus CCSD(T)'s difference from it on a capped cluster."], "members": [{"member": "AlMe3", "note": "0.7 per nm²; Al partly bonded to the surface's S at 2.80 Å; counted from the monomer, though its vapour can be largely dimers; in r²SCAN+rVV10 its class is unchecked against measurements; in RPA+rSE its class is unchecked against measurements", "RPA+rSE": -0.55, "RPA": -0.4, "r²SCAN+rVV10": -0.54, "rev-vdW-DF2": -0.51, "RPBE-D3": -0.59, "HSE06-D3": -0.78, "ωB97M-V": -0.61}, {"member": "GaMe3", "note": "0.7 per nm²; no bond to the surface; in r²SCAN+rVV10 its class is unchecked against measurements; in RPA+rSE its class is unchecked against measurements", "RPA+rSE": -0.5, "RPA": -0.4, "r²SCAN+rVV10": -0.49, "rev-vdW-DF2": -0.47, "RPBE-D3": -0.54, "HSE06-D3": -0.72, "ωB97M-V": -0.57}, {"member": "InMe3", "note": "0.7 per nm²; In partly bonded to the surface's S at 3.05 Å; in r²SCAN+rVV10 its class is unchecked against measurements; in RPA+rSE its class is unchecked against measurements", "RPA+rSE": -0.57, "RPA": -0.46, "r²SCAN+rVV10": -0.56, "rev-vdW-DF2": -0.52, "RPBE-D3": -0.61, "HSE06-D3": -0.82, "ωB97M-V": -0.63}], "agreement": {"margin": 0.05, "all methods": {"on_each_member's_sign": {"agree": 3, "disagree": 0}, "on_each_pair's_order": {"agree": 0, "disagree": 0, "too_close_to_tell": 3}}, "RPA against RPA+rSE": {"on_each_member's_sign": {"agree": 3, "disagree": 0}, "on_each_pair's_order": {"agree": 1, "disagree": 0, "too_close_to_tell": 2}, "mean_difference": 0.12, "mean_absolute_difference_as_percent_of_the_mean_size": 22.2, "mean_absolute_difference_in_changes_between_members_as_percent_of_their_mean_size": null}, "r²SCAN+rVV10 against RPA+rSE": {"on_each_member's_sign": {"agree": 3, "disagree": 0}, "on_each_pair's_order": {"agree": 1, "disagree": 0, "too_close_to_tell": 2}, "mean_difference": 0.01, "mean_absolute_difference_as_percent_of_the_mean_size": 1.9, "mean_absolute_difference_in_changes_between_members_as_percent_of_their_mean_size": null}, "rev-vdW-DF2 against RPA+rSE": {"on_each_member's_sign": {"agree": 3, "disagree": 0}, "on_each_pair's_order": {"agree": 0, "disagree": 0, "too_close_to_tell": 3}, "mean_difference": 0.04, "mean_absolute_difference_as_percent_of_the_mean_size": 7.4, "mean_absolute_difference_in_changes_between_members_as_percent_of_their_mean_size": null}, "RPBE-D3 against RPA+rSE": {"on_each_member's_sign": {"agree": 3, "disagree": 0}, "on_each_pair's_order": {"agree": 1, "disagree": 0, "too_close_to_tell": 2}, "mean_difference": -0.04, "mean_absolute_difference_as_percent_of_the_mean_size": 7.4, "mean_absolute_difference_in_changes_between_members_as_percent_of_their_mean_size": null}, "HSE06-D3 against RPA+rSE": {"on_each_member's_sign": {"agree": 3, "disagree": 0}, "on_each_pair's_order": {"agree": 1, "disagree": 0, "too_close_to_tell": 2}, "mean_difference": -0.233, "mean_absolute_difference_as_percent_of_the_mean_size": 43.2, "mean_absolute_difference_in_changes_between_members_as_percent_of_their_mean_size": null}, "ωB97M-V against RPA+rSE": {"on_each_member's_sign": {"agree": 3, "disagree": 0}, "on_each_pair's_order": {"agree": 1, "disagree": 0, "too_close_to_tell": 2}, "mean_difference": -0.0633, "mean_absolute_difference_as_percent_of_the_mean_size": 11.7, "mean_absolute_difference_in_changes_between_members_as_percent_of_their_mean_size": null}}}]}